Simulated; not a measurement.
{"property": "nucleation of a metal on a surface: a small cluster, flat against heaped", "metal": "Bi", "atoms": 2, "substrate": "W(110)", "series": ["Bi clusters on W(110), by the number of atoms", "Clusters of 2 atoms on W(110), by the metal", "Clusters of 2 Bi atoms, by the substrate"], "slab": "The slab was cut from the bulk crystal, and its lowest 48 atoms are held. Its cell has 96 atoms.", "method": "Plane-wave PAW DFT, with a dipole correction, a 3×3 k-mesh and 0.15 eV of Gaussian smearing, from which the energies are extrapolated to none. r²SCAN+rVV10 (cutoff 450 eV) chose the structures. RPBE (420 eV) and PBEsol (420 eV) relaxed those again wherever they give a value, with no wider search. Each of these has its own lattice constant. In the DFT code each final energy had a search for lower electronic states with collinear spins, which doesn't try every magnetic order. There is no spin–orbit, zero-point or thermal term, and no vibrations were calculated. The free atom is in each method's lowest state, which needn't be the real atom's.", "search": "The learned potentials PET-MAD-S v1.6.0 and PET-OMat-S v1.0.0 (with D3) relaxed 200 random, grown and altered starts, and any that split or came within 4.3 Å of its periodic image was dropped. r²SCAN+rVV10 at 450 eV on a 2×2 k-mesh shifted off Γ began to relax 6 of their low structures, and went on with 4, of which 1 had the full settings. A potential also chose some of the relaxations' steps, but every structure here ends on DFT's own forces (at most 0.06 eV/Å, or 0.08 in the other relaxed methods).", "definitions": "A cluster is heaped if an atom sits on top of others, or stands over 1.2 Å above one and clearly further from the slab, so an upright one counts. Any other is called flat, and can be tilted, puckered or even three-dimensional. Either may be a saddle. One under which a bond of the slab has parted counts apart, as reacted. Reactions, alloying and defects weren't searched for. But for their difference, the energies are of the lower of flat and heaped, and a positive binding is a gain.", "known_errors": "This method missed our own marks against measurements. In r²SCAN+rVV10, dimers' binding on metals had a median error of 47% (0.09 eV; always guessing the measured median gives 34%), too strong in 6 of 14, with the right sign in 10 of 11 changes over 0.1 eV. Lone atoms' binding, nearly all on metals, had a median error of 26% (0.53 eV; always guessing the measured median gives 15%), too strong in 21 of 26, with the right sign in 48 of 62 changes over 0.1 eV. Whether the flat cluster of six is the lower gave the observed wetting in 50 of 59 pairs, and wrongly said 'wets' in 9 and 'does not wet' in 0, while guessing that metals alone are wetted gets 50. No nitride, silica or passivated face was among these. A search of twice the effort from another seed, on 25 random pairs of this sort, ended over 0.1 eV lower for 8 of 129 structures and as much higher for 1 (by at most 1.2 eV, or 11% of that one's binding against free atoms). It found 6 forms that the first hadn't, and missed 3. With a denser mesh (and a metal one layer thicker) or a wider sheet, the binding per atom of 12 clusters of four against free atoms moved by at most 0.09 eV (2%). Heaped less flat moved by at most 0.11 eV (10% of its mean size), but for one case whose new search missed the lowest heap, by 2.0 eV.", "energies_eV": {"binding per atom, against lone adatoms": {"r²SCAN+rVV10": -0.06, "RPBE": -0.07, "PBEsol": -0.04}, "binding of the last atom, against a lone adatom": {"r²SCAN+rVV10": -0.12, "RPBE": -0.13, "PBEsol": -0.08}, "binding per atom, against free atoms": {"r²SCAN+rVV10": 4.38, "RPBE": 3.71, "PBEsol": 4.6}}, "agreement_on_the_sign": {"binding per atom, against lone adatoms": "too close to tell, as a value is within 0.04 eV of zero"}, "forms_not_found": {"heaped": "Of the heaped structures that r²SCAN+rVV10 followed, 2 became flat."}, "structures_in_r²SCAN+rVV10": {"surface_cell_ang": [[10.95, -7.74], [7.3, 10.33]], "flat": {"shape": "a line", "raised_atoms": 0, "distances_between_neighbours_ang": [3.23], "each_atom's_nearest_in_the_slab_ang": ["W 2.79, W 2.92, W 3.09", "W 2.79, W 2.92, W 3.09"], "heights_over_the_clean_slab's_highest_atom_but_H_ang": [2.35, 2.35], "largest_move_of_a_slab_atom_but_H_ang": 0.11, "bader_charge_e": -0.28, "atoms'_Hirshfeld_moments_muB": [0.0, 0.0], "moment_of_the_cell_muB": 0.0, "work_function_eV": 4.69, "binding_within_the_cluster_lifted_off_and_frozen_eV": 1.49, "binding_of_that_frozen_cluster_to_the_slab_eV": 7.26, "distance_to_its_periodic_image_ang": 11.0, "atoms_from_its_middle_ang": ["Bi -0.52 1.53 0.00", "Bi 0.52 -1.53 0.00"], "nearest_slab_atoms_ang": ["W 0.51 2.64 -2.34", "W -0.51 -2.64 -2.34", "W 1.41 0.07 -2.27", "W -1.41 -0.07 -2.27", "W 2.30 -2.57 -2.30", "W -2.30 2.57 -2.30"]}}, "lone_adatom": {"binding_against_the_free_atom_eV": {"r²SCAN+rVV10": 4.44, "RPBE": 3.77, "PBEsol": 4.64}, "in_r²SCAN+rVV10": {"each_atom's_nearest_in_the_slab_ang": ["W 2.81, W 2.81, W 3.14, W 3.16"], "heights_over_the_clean_slab's_highest_atom_but_H_ang": [2.28], "largest_move_of_a_slab_atom_but_H_ang": 0.09, "bader_charge_e": -0.2, "atoms'_Hirshfeld_moments_muB": [0.0], "moment_of_the_cell_muB": 0.0, "work_function_eV": 4.85}}, "free_atom's_unpaired_electrons": {"r²SCAN+rVV10": 3.0, "RPBE": 3.0, "PBEsol": 3.0}, "clean_slab_in_r²SCAN+rVV10": {"work_function_eV": 4.98}, "run_times": ["search for a cluster's structures on the learned potential PET-MAD-S v1.6.0, 2 runs (97 to 98 atoms): 87 to 378 s each on 8 vCPUs (Intel Xeon).", "search for a cluster's structures on the learned potential PET-OMat-S v1.0.0, 2 runs (97 to 98 atoms): 80 to 208 s each on 8 vCPUs (Intel Xeon).", "r²SCAN+rVV10 points of a first look at a cluster (first steps chosen on PET-MAD-S v1.6.0, corrected to them), in the DFT code, 3 runs (97 to 98 atoms): 114 to 406 s each on 8 vCPUs (AMD EPYC, Intel Xeon).", "r²SCAN+rVV10 points of a first look at a cluster (first steps chosen on PET-OMat-S v1.0.0, corrected to them), in the DFT code, 5 runs (97 to 98 atoms): 121 to 241 s each on 8 vCPUs (AMD EPYC, Intel Xeon).", "r²SCAN+rVV10 points that relax a cluster (first steps chosen on PET-OMat-S v1.0.0, corrected to them), in the DFT code, 2 runs (98 atoms): 858 to 1,689 s each on 8 vCPUs (AMD EPYC, Intel Xeon).", "r²SCAN+rVV10 points that relax a cluster, with the search for lower states (first steps chosen on PET-MAD-S v1.6.0, corrected to them), in the DFT code, 2 runs (97 to 98 atoms): 423 to 1,713 s each on 32 vCPUs (AMD EPYC, Intel Xeon).", "RPBE points that relax a cluster, with the search for lower states (first steps chosen on PET-MAD-S v1.6.0, corrected to them), in the DFT code, 2 runs (97 to 98 atoms): 425 to 595 s each on 32 vCPUs (Intel Xeon).", "PBEsol points that relax a cluster, with the search for lower states (first steps chosen on PET-MAD-S v1.6.0, corrected to them), in the DFT code, 2 runs (97 to 98 atoms): 188 to 304 s each on 32 vCPUs (AMD EPYC, Intel Xeon).", "r²SCAN+rVV10 single points of a cluster lifted off its slab, with the search for lower states, in the DFT code (2 atoms): 46 s on 8 vCPUs (AMD EPYC 9755).", "r²SCAN+rVV10 relaxation of a bulk metal in the DFT code (1 atoms): 9 s on 8 vCPUs (AMD EPYC).", "r²SCAN+rVV10 relaxation of a clean slab (96 atoms): 824 s on 16 vCPUs (AMD EPYC).", "test of whether clusters break a slab's bonds, on the learned potential PET-MAD-S v1.6.0 (100 atoms): 74 s on 4 vCPUs (Intel Xeon).", "test of whether clusters break a slab's bonds, on the learned potential PET-OMat-S v1.0.0 (100 atoms): 61 s on 4 vCPUs (Intel Xeon).", "RPBE relaxation of a bulk metal in the DFT code (1 atoms): 7 s on 8 vCPUs (AMD EPYC).", "RPBE relaxation of a clean slab, 2 runs (96 atoms): 51 to 426 s each on 16 vCPUs (AMD EPYC).", "PBEsol relaxation of a bulk metal in the DFT code (1 atoms): 8 s on 8 vCPUs (AMD EPYC).", "PBEsol relaxation of a clean slab, 2 runs (96 atoms): 50 to 368 s each on 16 vCPUs (AMD EPYC).", "r²SCAN+rVV10 single point of a clean slab, with the search for lower states, in the DFT code (96 atoms): 764 s on 16 vCPUs (AMD EPYC).", "r²SCAN+rVV10 states of a free atom in the DFT code (1 atoms): 44 s on 8 vCPUs (AMD EPYC).", "RPBE single point of a clean slab, with the search for lower states, in the DFT code (96 atoms): 435 s on 16 vCPUs (AMD EPYC).", "RPBE states of a free atom in the DFT code (1 atoms): 14 s on 8 vCPUs (AMD EPYC).", "PBEsol single point of a clean slab, with the search for lower states, in the DFT code (96 atoms): 374 s on 16 vCPUs (AMD EPYC).", "PBEsol states of a free atom in the DFT code (1 atoms): 13 s on 8 vCPUs (AMD EPYC)."]}